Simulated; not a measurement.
{"formula": "Rb3NdV2O8", "space_group": "P-3m1", "property": "refractive index and optical absorption", "method": {"name": "r²SCAN by independent particles, moved to HSE06's gap, without excitons, local fields, phonons or spin–orbit coupling", "program": "our DFT code", "known_error": "We have no test with 4f electrons held in the core, and in our tests on 54 other crystals with direct gaps over 1.2 eV, it missed the refractive index measured below the gap by 3% on average."}, "notes": ["The 4f electrons of Nd are held in the core, so every transition from or to them is missing, and the real crystal can absorb light below these onsets.", "The onsets share the error of HSE06's gap. In our tests on 35 oxides of early transition metals to which it gave over 4 eV, HSE06's gap was always wider than the measured one, mostly an edge of absorption, by 1.0 eV on average.", "The remaining notes are on the crystal's structure and ground state.", "Nd is calculated as trivalent, with its 4f electrons held in the core, so their moment and levels are left out. Its PAW file is pslibrary's, regenerated with an added f projector that was set by agreement with VASP.", "The gap in r²SCAN is usually too narrow, but the 4f levels that are left out, above all Pr's and Tb's, can really lie inside a wide gap, and make the real one narrower still."], "structure": {"cell": {"a": 6.107, "c": 7.909}, "sites": [["Rb", "1a", 0, 0, 0], ["Rb", "2d", "1/3", "2/3", 0.3041], ["Nd", "1b", 0, 0, 0.5], ["V", "2d", "1/3", "2/3", 0.7529], ["O", "2d", "1/3", "2/3", 0.9612], ["O", "6i", 0.179, 0.821, 0.6775]], "relaxed_in": "r²SCAN", "starting_structure": "a guess, made by putting other elements into another crystal's structure, and relaxing or resizing it with learned potentials"}, "values": {"refractive_index_at_long_wavelengths": 1.82, "electronic_permittivity": 3.3, "refractive_index_at_589_nm": 1.85, "refractive_index_at_589_nm_by_polarisation": {"across c": 1.84, "along c": 1.89}, "birefringence_at_long_wavelengths": 0.053, "birefringence_at_589_nm": 0.056, "abbe_number": 30, "onset_of_direct_absorption_at_1_per_μm_eV": 5.06, "onset_above_band_gap_eV": 0.09, "onset_of_direct_absorption_at_10_per_μm_eV": 5.36, "direct_absorption_at_589_nm_per_μm": 0, "efficiency_of_an_ideal_solar_cell_0.5_μm_thick_by_direct_absorption_percent": 0.0}, "ground_state": {"method": "r²SCAN", "program": "our DFT code", "energy_above_hull_meV_per_atom": 0, "magnetic_order_without_4f_moments": "none"}, "notes_on_the_results": {"notes": ["Every transition is moved up by 1.17 eV, which makes the least direct gap 5.06 eV, as in HSE06. The band gap in HSE06 is 4.97 eV, and without phonons nothing is absorbed between the two.", "The transition across r²SCAN's least direct gap, at Γ, is weak: its Kane energy 2|p|²/m is 0.63 eV, as a mean over polarisations (0.40 across c and 1.1 along c). Several states lie at each end, and the Kane energy is summed over those at one end. The first transition at that point whose mean Kane energy is 1 eV or more lies 0.30 eV higher.", "Up to 12 eV, the mean ε₂, smoothed by 0.1 eV, has 5 peaks, of which the lowest in energy and the most prominent are 3.7 at 5.7 eV, 4.0 at 7.0 eV, 4.5 at 8.3 eV and 2.7 at 10.2 eV."]}, "run_times": {"this_property": ["Our DFT code, HSE06 single point with band energies (14 atoms, 18 k-points, bands at 2 k-points): 37 s on 16 vCPUs (Intel Xeon).", "Our DFT code, r²SCAN single point with independent-particle optics (14 atoms, 100 k-points, 122 bands, k·p interpolation between the k-points): 68 s on 4 vCPUs (Intel Xeon).", "Our DFT code, r²SCAN single point with independent-particle optics (14 atoms, 100 k-points, 1 k-point for the optics, 43 empty bands): 18 s on 4 vCPUs (Intel Xeon).", "Together these used 16 vCPU-minutes."]}}